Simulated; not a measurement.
{"formula": "Lu3C2H", "space_group": "Immm", "property": "plasma frequency and Fermi velocity", "method": {"name": "r²SCAN", "program": "The DFT code and BoltzTraP2 26.3.1", "known_error": "In our tests on 28 metals, its plasma frequencies missed the measured ones by 13% in the median and were mostly too high, most of all in the magnets Fe and FeSn, at 1.7 and 2.6 times the measured."}, "notes": ["BoltzTraP2 interpolated the bands from 7201 irreducible k-points. The sums over the Fermi surface are at 300 K, without spin–orbit coupling. The plasma frequency is Drude's, unscreened. All electrons are taken to have one mean free path λ, which isn't calculated. Correlations that make electrons heavier are left out."], "caution": "Some of these results are doubtful; see the notes after them.", "structure": {"cell": {"a": 3.493, "b": 4.848, "c": 10.539}, "sites": [["Lu", "2a", 0, 0, 0], ["Lu", "4i", 0, 0, 0.3142], ["C", "4j", 0.5, 0, 0.1617], ["H", "2d", 0.5, 0, 0.5]], "relaxed_in": "r²SCAN", "starting_structure": "a guess, made by putting other elements into another crystal's structure, and relaxing or resizing it with learned potentials"}, "values": {"plasma_frequency_eV": 0.51, "rms_fermi_velocity_1e5_m_per_s": 2.63, "resistivity_times_mean_free_path_1e-16_ohm_m2": 563, "lowest_plasma_frequency_eV": 0.33, "highest_plasma_frequency_eV": 0.67, "resistivity_times_mean_free_path_along_best_axis_1e-16_ohm_m2": 360, "resistivity_times_mean_free_path_along_worst_axis_1e-16_ohm_m2": null}, "ground_state": {"method": "r²SCAN", "program": "dft", "energy_above_hull_meV_per_atom": 0, "magnetic_order": "none"}, "notes_on_the_results": {"notes": ["The plasma frequency is 0.67 eV along a, 0.47 along c and 0.33 along b, with a root mean square of 0.51. On their own k-mesh, these sums have 0.021 states per eV and atom at the Fermi level.", "The resistivity times λ is 360 × 10⁻¹⁶ Ω m² along a, 608 along c and 1100 along b, with a harmonic mean of 563. A product of over 999 isn't given as a value, since it is only rough, and the k-mesh's noise can make it far too low.", "In this method it has few carriers, whose number rests on a slight overlap of the bands, so these figures are only rough.", "The remaining notes are on the crystal's structure and ground state.", "The ground state's bands, in r²SCAN, touch or overlap only slightly, and that functional can close a real gap."]}, "run_times": {"this_property": ["r²SCAN single point with band energies, 5 runs (6 atoms, 480 k-points): from 13 s to 19 s (both of those: bands at 320 k-points) on 4 vCPUs (Intel Xeon), summing to 82 s.", "r²SCAN single point with band energies, 10 runs (6 atoms, 480 k-points): from 7 s (bands at 408 k-points) to 17 s (bands at 1,200 k-points) on 16 vCPUs, summing to 2.0 min.", "BoltzTraP2, band interpolation and Boltzmann transport, 4 runs (6 atoms, 3 bands): from 3 s (162 irreducible k-points) to 36 s (2,428 irreducible k-points) on 4 vCPUs (AMD EPYC), summing to 48 s.", "BoltzTraP2, band interpolation and Boltzmann transport (6 atoms, 3 bands, 7,201 irreducible k-points): 2.6 min on 32 vCPUs (Intel Xeon).", "Together these used 2.1 vCPU-hours."]}}